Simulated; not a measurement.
{"formula": "Zr(PO4)F", "space_group": "C2/c", "property": "lattice thermal conductivity", "of": {"temperature_K": 300}, "method": {"name": "the phonons' Boltzmann equation with three-phonon, four-phonon and isotope scattering, and wave-like tunnelling between branches, on forces from r²SCAN", "program": "The DFT code, phono3py 4.13 and FourPhonon 1.3, with our own scripts for the force constants", "known_error": "In our test of r²SCAN near 300 K on 44 crystals that are bonded in three dimensions, it lay typically 13% above single crystals' measured values and 50% above polycrystals', and one in ten was off by a factor of 2."}, "notes": ["The crystal is taken as perfectly ordered, and any mixing of its elements on one kind of site, as in a solid solution, would usually lower the conductivity, and greatly if their masses differ widely.", "The conductivity is a mean over directions, for the perfect lattice as it is at 0 K, whether or not that survives to this temperature.", "The force constants were fitted to the forces in 100 randomly displaced supercells, with Born charges found by perturbation theory with r²SCAN.", "The strongest bonds set the cubic forces' share, which says little of a loosely held atom.", "The carriers' medians are weighted by the heat that each mode carries, and that of the free path needn't be the product of the other two. These medians follow whichever modes still carry the heat, so more scattering can raise them.", "The carriers' speed along a direction is only its part that way, and the figures that name no direction are of the mean.", "Branches are counted from the lowest at each wavevector.", "The phonons' mesh has 686 wavevectors, and a listed mode's share of the heat is that of all its equivalent wavevectors together. The modes nearest Γ also stand for the longer waves that the mesh misses, so their shares, and those of the lowest frequencies, depend on the mesh. The four-phonon rates are sampled at random, so the lifetime and share of a mode that is scattered mostly that way can be far off.", "Tunnelling between branches is in the conductivity, and is left out of the shares of the heat and of the medians.", "An element's sites are numbered in the order in which the structure lists them.", "Wavevectors q are in the reciprocal axes of the conventional cell.", "The remaining notes are on the crystal's structure and ground state.", "The gap in r²SCAN is typically 20 to 30% too narrow, by our tests."], "structure": {"cell": {"a": 7.717, "b": 7.373, "c": 7.715, "beta": 117.81}, "sites": [["Zr", "4c", 0.25, 0.25, 0], ["P", "4e", 0, 0.1303, 0.25], ["O", "8f", 0.0978, 0.2494, 0.1585], ["O", "8f", 0.1553, 0.0084, 0.408], ["F", "4e", 0, 0.6632, 0.25]], "relaxed_in": "r²SCAN", "starting_structure": "a guess, made by putting other elements into another crystal's structure, and relaxing or resizing it with learned potentials"}, "values": {"conductivity_W_per_m_K": 4.8, "conductivity_by_axis_W_per_m_K": {"a": 6.8, "b": 1.8, "c": 6.5}, "principal_conductivities_W_per_m_K": [1.8, 5.4, 7.2], "isotopically_pure_conductivity_W_per_m_K": 4.8, "conductivity_in_100_nm_grains_W_per_m_K": 3.6, "conductivity_by_axis_within_one_100_nm_grain_W_per_m_K": {"a": 5.0, "b": 1.4, "c": 4.8}, "frequency_below_which_heat_is_carried_in_100_nm_grains_cm-1": {"50%": 72, "90%": 285}, "percent_of_heat_by_the_lowest_three_branches_in_100_nm_grains": 65, "lattice_thermal_diffusivity_mm2_per_s": 2.3, "isochoric_heat_capacity_MJ_per_m3_K": 2.05, "heat_carriers": {"median_free_path_nm": 23, "median_speed_km_per_s": 3.4, "median_lifetime_ps": 5.9, "percent_of_heat_capacity_that_carries_half_the_heat": 1.2}, "heat_carriers_along_the_best_direction": {"median_speed_km_per_s": 3.2, "median_lifetime_ps": 6.8, "percent_of_heat_capacity_that_carries_half_the_heat": 0.56}, "heat_carriers_along_the_worst_direction": {"median_speed_km_per_s": 1.6, "median_lifetime_ps": 7.1, "percent_of_heat_capacity_that_carries_half_the_heat": 0.51}, "frequency_below_which_heat_is_carried_cm-1": {"50%": 62, "90%": 220}, "percent_of_heat_by_frequency_cm-1": {"0 to 50": 34, "50 to 100": 42, "100 to 150": 9, "150 to 200": 5, "200 to 250": 3, "250 to 300": 2, "300 to 350": 2, "over 350": 4}, "percent_of_heat_by_branch": {"1": 19, "2": 32, "3": 23, "4": 6, "5": 3, "6": 1, "7 to 42": 17}, "modes_that_carry_the_most_heat": [{"branch": 2, "at": "q = (0, 0, 1/7)", "equivalent_wavevectors": 2, "frequency_cm-1": 36, "speed_km_per_s": 6.7, "lifetime_ps": 27, "percent_of_heat": 3.0}, {"branch": 2, "at": "q = (1/7, 0, 0)", "equivalent_wavevectors": 2, "frequency_cm-1": 37, "speed_km_per_s": 5.8, "lifetime_ps": 23, "percent_of_heat": 1.9}, {"branch": 3, "at": "q = (1/7, 1/7, 0)", "equivalent_wavevectors": 4, "frequency_cm-1": 54, "speed_km_per_s": 6.0, "lifetime_ps": 12, "percent_of_heat": 1.9}, {"branch": 3, "at": "q = (1/7, 0, 0)", "equivalent_wavevectors": 2, "frequency_cm-1": 46, "speed_km_per_s": 6.6, "lifetime_ps": 17, "percent_of_heat": 1.9}, {"branch": 2, "at": "q = (0, 1/7, 1/7)", "equivalent_wavevectors": 4, "frequency_cm-1": 43, "speed_km_per_s": 5.1, "lifetime_ps": 17, "percent_of_heat": 1.9}, {"branch": 3, "at": "q = (0, 1/7, 1/7)", "equivalent_wavevectors": 4, "frequency_cm-1": 45, "speed_km_per_s": 5.5, "lifetime_ps": 14, "percent_of_heat": 1.8}, {"branch": 3, "at": "q = (0, 0, 1/7)", "equivalent_wavevectors": 2, "frequency_cm-1": 44, "speed_km_per_s": 5.9, "lifetime_ps": 20, "percent_of_heat": 1.8}, {"branch": 3, "at": "q = (1/7, 1/7, −1/7)", "equivalent_wavevectors": 4, "frequency_cm-1": 72, "speed_km_per_s": 7.6, "lifetime_ps": 6.8, "percent_of_heat": 1.7}], "heat_capacity_weighted_anharmonic_linewidth_percent_of_frequency": 2.3, "cubic_forces_at_classical_thermal_displacements_percent_of_harmonic": 14, "four_phonon_percent_of_heat_carrying_phonons_scattering": 19, "tunnelling_percent_of_conductivity": 6}, "ground_state": {"method": "r²SCAN", "program": "dft", "energy_above_hull_meV_per_atom": 7, "magnetic_order": "none"}, "notes_on_the_results": {"notes": ["The direction of the lowest principal value lies along b.", "The conductivity would be 25% higher without four-phonon scattering, and 1% lower in the relaxation-time approximation.", "Our own correction for the longest sound waves, which phono3py's mesh samples poorly, gives 12% of the conductivity.", "The grains' walls are taken to scatter every phonon. The conductivity in grains includes 0.31 W/(m K) of tunnelling, which was calculated again with the walls' scattering added to the modes' widths. The values by axis within one grain include tunnelling.", "Tunnelling isn't calculated again for the mean values without four-phonon scattering and with one isotope of each element, but is held at 0.31 W/(m K).", "By the fitted force constants, the lowest optical mode at Γ is 89 cm⁻¹, with 66% of its kinetic energy on Zr and 24% on O (16% on O1); and the lowest mode of the waves that double the cell, at q = (1/2, 1/2, 1/2), is 35 cm⁻¹, with 60% of its kinetic energy on Zr and 25% on O (14% on O2 and 11% on O1). Under 40 cm⁻¹ the fit can be off by tens of cm⁻¹, and can hide a weak instability. A mode can be low because its atoms are heavy, so these shares needn't show which atom is held most loosely.", "A separate calculation of its harmonic spectrum, by frozen waves, found no imaginary mode at its own wavevectors."]}, "run_times": {"this_property": ["Drawing of randomly displaced supercells: 2 s on 4 vCPUs (AMD EPYC).", "r²SCAN single point, 22 runs: from 11 s (42 atoms, 4 k-points) to 25 s (56 atoms, 6 k-points) on 4 vCPUs (AMD EPYC), summing to 6.1 min.", "r²SCAN single point, 82 runs: from 7 s (70 atoms, 4 k-points) to 14 s (70 atoms, 2×2×2 k-mesh) on 16 vCPUs, summing to 13 min.", "r²SCAN DFPT permittivity and Born charges with their ground state (14 atoms, 45 k-points, further k-points of its own for the field's response): 13 s on 16 vCPUs (AMD EPYC).", "phono3py and FourPhonon, phonon Boltzmann transport with three-phonon scattering and randomly sampled four-phonon processes, after a fit of force constants to given forces (14 atoms, 686 three-phonon q-points): 7.2 min on 16 vCPUs (AMD EPYC).", "Together these used 5.8 vCPU-hours."]}}